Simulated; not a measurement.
{"series": "Selective deposition: each precursor on a layer of PhCOOH [benzoic acid] on amorphous Si₃N₄ with 4.3 NH₂ and 4.3 NH per nm²", "what_changes": "the precursor", "about": "These values are gathered from the members' own records, and the series may have further members that aren't given here. A pair of members is compared in the methods that have both. The methods disagree on it if two put it in opposite orders, each by more than any stated margin, and it's otherwise too close to tell if one is within that margin. Signs are counted likewise. A percentage is null where the mean size is within the margin. Agreement between methods doesn't show that they're right.", "quantities": [{"quantity": "the whole precursor's adsorption energy on the full layer, in eV", "methods_and_checks": ["Plane-wave PAW DFT on slabs in the DFT code. Learned potentials proposed the structures, r²SCAN+rVV10 converged them, and any other method is a single point on those. Energies have no zero-point terms. Each member has the fastest of its searched reactions, by transition-state theory at 250 °C and 10 Pa, so the sort can change along the series. A product can fall back until its by-product leaves, or until a further step uses it up, which is assumed to take a second. An H atom that splits off an arriving molecule on a metal is assumed not to return. The layer is one packing in a small periodic cell, on an ideal slab, and a missing molecule repeats in every cell. A real layer has a range of gaps, and boundaries and dirt, and can spread aside to make room. A co-reactant can also change it, as by hydrolysing a silane's remaining ligands. So these numbers don't say whether a real film grows. No barrier in a layer has been checked against a measurement. Forty cases on layers were searched again, from another seed and with twice the effort. In r²SCAN+rVV10, 76 bound states moved by 0.06 eV on average (5% of the binding), and three were lower by 0.2 to 0.9 eV. 126 reactions' tops moved by 0.15 eV (13% of their mean distance from the gas's level): 12 were lower by 0.2 to 1.3 eV, and 14 higher by 0.2 to 1.0. So the fastest rate at 250 °C moved over a hundredfold on 17 of 75 faces. Both searches share their potentials and their rules for sites, and can miss the same path. These are calculated steps on ideal slabs, and no forecast of whether or where a film grows, even where the methods agree. A rule that we built on such steps called 22 of 50 published cases of selective deposition rightly (44%), where always saying “no selectivity” gets 25."], "members": [{"member": "Hf(NMe₂)₄ [tetrakis(dimethylamido)hafnium]", "r²SCAN+rVV10": -0.76, "rev-vdW-DF2": -0.67, "optB88-vdW": -1.0, "HSE06-D3(BJ)": -0.8}, {"member": "HfCl₄ [hafnium tetrachloride]", "r²SCAN+rVV10": -0.41, "rev-vdW-DF2": -0.33, "optB88-vdW": -0.54, "HSE06-D3(BJ)": -0.51, "ωB97M-V": -0.49}, {"member": "MoCl₅ [molybdenum pentachloride]", "r²SCAN+rVV10": -0.66, "rev-vdW-DF2": -0.59, "optB88-vdW": -0.83, "HSE06-D3(BJ)": -0.56}, {"member": "MoO₂Cl₂ [dichlorodioxomolybdenum]", "r²SCAN+rVV10": -0.42, "rev-vdW-DF2": -0.34, "optB88-vdW": -0.51, "HSE06-D3(BJ)": -0.5}, {"member": "Ru(tmm)(CO)₃ [tricarbonyl(trimethylenemethane)ruthenium]", "r²SCAN+rVV10": -0.49, "rev-vdW-DF2": -0.45, "optB88-vdW": -0.67, "HSE06-D3(BJ)": -0.54, "ωB97M-V": -0.57}]}, {"quantity": "the energy of the fastest reaction's top on the full layer, from the reactants, in eV"}, {"quantity": "the whole precursor's adsorption energy on the layer with one molecule missing, in eV", "methods_and_checks": ["Plane-wave PAW DFT on slabs in the DFT code. Learned potentials proposed the structures, r²SCAN+rVV10 converged them, and any other method is a single point on those. Energies have no zero-point terms. Each member has the fastest of its searched reactions, by transition-state theory at 250 °C and 10 Pa, so the sort can change along the series. A product can fall back until its by-product leaves, or until a further step uses it up, which is assumed to take a second. An H atom that splits off an arriving molecule on a metal is assumed not to return. The layer is one packing in a small periodic cell, on an ideal slab, and a missing molecule repeats in every cell. A real layer has a range of gaps, and boundaries and dirt, and can spread aside to make room. A co-reactant can also change it, as by hydrolysing a silane's remaining ligands. So these numbers don't say whether a real film grows. No barrier in a layer has been checked against a measurement. Forty cases on layers were searched again, from another seed and with twice the effort. In r²SCAN+rVV10, 76 bound states moved by 0.06 eV on average (5% of the binding), and three were lower by 0.2 to 0.9 eV. 126 reactions' tops moved by 0.15 eV (13% of their mean distance from the gas's level): 12 were lower by 0.2 to 1.3 eV, and 14 higher by 0.2 to 1.0. So the fastest rate at 250 °C moved over a hundredfold on 17 of 75 faces. Both searches share their potentials and their rules for sites, and can miss the same path. These are calculated steps on ideal slabs, and no forecast of whether or where a film grows, even where the methods agree. A rule that we built on such steps called 22 of 50 published cases of selective deposition rightly (44%), where always saying “no selectivity” gets 25."], "members": [{"member": "Hf(NMe₂)₄ [tetrakis(dimethylamido)hafnium]", "r²SCAN+rVV10": -0.72, "rev-vdW-DF2": -0.66, "optB88-vdW": -1.0, "HSE06-D3(BJ)": -0.83, "ωB97M-V": -0.82}, {"member": "HfCl₄ [hafnium tetrachloride]", "r²SCAN+rVV10": -0.61, "rev-vdW-DF2": -0.51, "optB88-vdW": -0.76, "HSE06-D3(BJ)": -0.76, "ωB97M-V": -0.73}, {"member": "MoCl₅ [molybdenum pentachloride]", "r²SCAN+rVV10": -0.68, "rev-vdW-DF2": -0.62, "optB88-vdW": -0.85, "HSE06-D3(BJ)": -0.66}, {"member": "MoO₂Cl₂ [dichlorodioxomolybdenum]", "r²SCAN+rVV10": -0.62, "rev-vdW-DF2": -0.52, "optB88-vdW": -0.76, "HSE06-D3(BJ)": -0.76}, {"member": "Ru(tmm)(CO)₃ [tricarbonyl(trimethylenemethane)ruthenium]", "r²SCAN+rVV10": -0.58, "rev-vdW-DF2": -0.48, "optB88-vdW": -0.75, "HSE06-D3(BJ)": -0.61, "ωB97M-V": -0.65}]}, {"quantity": "the energy of the fastest reaction's top on the layer with one molecule missing, from the reactants, in eV"}]}